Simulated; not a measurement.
{"formula": "FrCuF5", "space_group": "Immm", "property": "Bader charges", "method": {"name": "r²SCAN, with Bader's analysis of the density", "program": "our DFT code", "known_error": "In our tests on over 100 crystals, our DFT code's and VASP's mean charges of an element differed by 0.01 e in the median, and by about 0.3 e at most, in perchlorates, where our DFT code's match a calculation with all the electrons."}, "notes": ["A Bader charge is not an oxidation state: in a salt it's usually smaller, and in an alloy it also counts how the atoms share the space.", "Our own script averages the atoms' charges, and gives any maximum of the density on a bond between two like atoms of a non-metal or metalloid to those atoms.", "The values leave out spin–orbit coupling.", "The remaining notes are on the crystal's structure and ground state.", "Nearly all the compounds of Fr from which the hull is built are copies of like elements' compounds, so a missing competing phase is likelier than usual.", "r²SCAN can choose the wrong magnetic order, or give one to a crystal that really has none."], "caution": "The crystal's structure or ground state is in some doubt; see the notes after the results.", "values": {"mean_charges_e": {"Fr": 0.97, "Cu": 1.82, "F": -0.56}, "mean_basin_volumes_Å3": {"Fr": 37.2, "Cu": 6.4, "F": 14.5}}, "structure": {"cell": {"a": 3.929, "b": 7.058, "c": 8.531}, "sites": [["Fr", "2a", 0, 0, 0], ["Cu", "2c", 0.5, 0.5, 0], ["F", "2d", 0.5, 0, 0.5], ["F", "8l", 0, 0.1772, 0.355]], "relaxed_in": "r²SCAN", "starting_structure": "a guess, made by putting other elements into another crystal's structure, with its cell estimated from like compounds, by learned potentials and a fit to DFT's volumes"}, "ground_state": {"method": "r²SCAN", "program": "our DFT code", "energy_above_hull_meV_per_atom": 4, "magnetic_order": "antiferromagnetic"}, "notes_on_the_results": {"notes": ["The remaining notes are on the crystal's structure and ground state.", "Without a U, the gap in r²SCAN of a compound with moments on an open d shell can be several times too narrow."]}, "run_times": {"this_property": ["Our DFT code, r²SCAN single point with Bader charges (14 atoms, 432 k-points, spin-polarised): 68 s on 16 vCPUs (Intel Xeon)."]}}